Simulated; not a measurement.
{"series": "Pairs of Mg on a site of In with a defect on a site of O in bixbyite In2O3, at the charge +1", "what_changes": "the partner", "about": "These values are gathered from the members' own records, and the series may have further members that aren't given here. A pair of members is compared in the methods that have both. The methods disagree on it if two put it in opposite orders, each by more than any stated margin, and it's otherwise too close to tell if one is within that margin. Signs are counted likewise. A percentage is null where the mean size is within the margin. Agreement between methods doesn't show that they're right.", "quantities": [{"quantity": "the relaxation volume with the Fermi level tied to the conduction band's edge, in Å³", "methods_and_checks": ["Plane-wave PAW DFT, from supercells' stresses, with each method on its own lattice. Against measurements, and as a share of their mean size, HSE06 missed the volumes of 12 dopants in Si, Ge, GaAs and diamond by 20% on average, the pressure shifts of 16 levels in Si, Ge, GaAs and InP by 19%, and the traceless dipoles of 6 defects in Si and diamond by 26%, with every clear sign right. Most of those levels' shifts are largely the band's own. No other host was checked, and so no oxide or nitride."], "members": [{"member": "F on a site of O", "HSE06": 4.5, "DD-r²SCAN": 4.2, "HSEsol": 3.7}, {"member": "N on a site of O", "HSE06": 5.9, "DD-r²SCAN": 5.3, "r²SCAN": 5.0}, {"member": "a vacancy of O", "HSE06": 4.1, "DD-r²SCAN": 3.8, "r²SCAN": 3.4, "HSEsol": 3.9}], "agreement": {"margin": 0.7, "all methods": {"on_each_member's_sign": {"agree": 3, "disagree": 0}, "on_each_pair's_order": {"agree": 2, "disagree": 0, "too_close_to_tell": 1}}, "DD-r²SCAN against HSE06": {"on_each_member's_sign": {"agree": 3, "disagree": 0}, "on_each_pair's_order": {"agree": 2, "disagree": 0, "too_close_to_tell": 1}, "mean_difference": -0.4, "mean_absolute_difference_as_percent_of_the_mean_size": 8.3, "mean_absolute_difference_in_changes_between_members_as_percent_of_their_mean_size": 16.7}, "HSEsol against HSE06": {"on_each_member's_sign": {"agree": 2, "disagree": 0}, "on_each_pair's_order": {"agree": 0, "disagree": 0, "too_close_to_tell": 1}, "mean_difference": -0.5, "mean_absolute_difference_as_percent_of_the_mean_size": 11.6, "mean_absolute_difference_in_changes_between_members_as_percent_of_their_mean_size": null}, "r²SCAN against HSE06": {"on_each_member's_sign": {"agree": 2, "disagree": 0}, "on_each_pair's_order": {"agree": 1, "disagree": 0}, "mean_difference": -0.8, "mean_absolute_difference_as_percent_of_the_mean_size": 16.0, "mean_absolute_difference_in_changes_between_members_as_percent_of_their_mean_size": 11.1}}}]}